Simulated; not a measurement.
{"property": "segregation of a dopant, solute or vacancy to a planar fault", "host": "SiC", "host_structure": "6H", "fault": "single Shockley stacking fault (4,2) on (0 0 0 1)", "guest": "S on a site of Si, neutral", "series": ["Guests on sites of Si at the single Shockley stacking fault (4,2) on (0 0 0 1) in 6H-SiC"], "definition": "A segregation energy is that of the cell with the guest at a site, less that with it at the reference, 13.5 Å from the fault's middle. A negative one means that the fault binds the guest. The fault's numbers are Zhdanov's, counted towards the Si face. The record is for this charge alone, which needn't be the stable one. The perfect crystal has three unlike sites, of which two were tried far from the fault, and the reference is the lower, which is cubic. Far from the fault the hexagonal one lies 0.037 eV higher in r²SCAN, and that much of such a site's energy isn't the fault's doing.", "method": "r²SCAN, with plane waves and PAW, in a fixed periodic cell of 288 sites, in which the faults lie 30 Å apart and the guest 10.7 Å from its images. The learned potential PET-MAD, which knows no charge, relaxed 24 starts, with the guest or its neighbours pushed off each site. r²SCAN relaxed every atom, from each ideal site, and from six pushes of the guest or a neighbour, shaken and without symmetry. The plane waves faded out smoothly about a cutoff of 390 eV, with Gaussian smearing of 0.01 eV, and energies are taken to zero width. The k-mesh was 2×2×1, shifted off Γ. The DFT code's search for lower electronic states ran on each final structure, and included magnetic ones. HSE06 and PBEsol repeated the main sites as single points on r²SCAN's structures, at 390 and 390 eV. The structures were scaled by 1.000 for PBEsol, which brings the pure host to that functional's own volume. There is no spin–orbit coupling, and no vibration or temperature. Neighbours are listed out to 2.30 Å, or to 1.22 times the nearest one's distance if that is more.", "known_errors": "No segregation energy has been checked against a measurement. Wider or longer cells moved ten guests' energies by 0.003 eV (3%) on average, and at most by 0.019. A search with about three times the starts, and harder shakes, changed one of 32 cases drawn at random by over 0.01 eV: an interstitial H, by 0.08. None of those guests had a lone pair.", "doubts": ["Some of these results are doubtful; see the notes after them."], "agreement": "The methods agree on the sign. They span 0.036, or 54% of their mean size.", "sites": [{"height_ang": -0.95, "r2SCAN": {"without_the_guest": {"stacking": "cubic", "neighbours_ang": "4 C at 1.886", "bader_charge_e": 2.89}, "neighbours_ang": "3 C at 1.804", "move_off_the_site_ang": 0.55, "bader_charge_e": 0.11, "gap_on_a_mesh_that_misses_the_band_edges_eV": 1.2}}, {"height_ang": 1.57, "r2SCAN": {"without_the_guest": {"stacking": "hexagonal", "neighbours_ang": "3 C at 1.886, 1 C at 1.894", "bader_charge_e": 2.89}, "neighbours_ang": "1 C at 1.790, 2 C at 1.802", "move_off_the_site_ang": 0.59, "bader_charge_e": 0.12, "gap_on_a_mesh_that_misses_the_band_edges_eV": 1.32}}, {"height_ang": -3.47, "r2SCAN": {"without_the_guest": {"stacking": "cubic", "neighbours_ang": "4 C at 1.886", "bader_charge_e": 2.89}, "neighbours_ang": "3 C at 1.802", "move_off_the_site_ang": 0.55, "bader_charge_e": 0.12, "gap_on_a_mesh_that_misses_the_band_edges_eV": 1.17}}, {"height_ang": 4.09, "r2SCAN": {"without_the_guest": {"stacking": "cubic", "neighbours_ang": "4 C at 1.885", "bader_charge_e": 2.9}, "neighbours_ang": "3 C at 1.809", "move_off_the_site_ang": 0.24, "bader_charge_e": 0.27, "gap_on_a_mesh_that_misses_the_band_edges_eV": 0.73}}, {"height_ang": -13.54, "role": "the reference", "stands_at_eV": 0.0, "r2SCAN": {"without_the_guest": {"stacking": "cubic", "neighbours_ang": "4 C at 1.885", "bader_charge_e": 2.9}, "neighbours_ang": "3 C at 1.807", "move_off_the_site_ang": 0.25, "bader_charge_e": 0.25, "gap_on_a_mesh_that_misses_the_band_edges_eV": 0.68}}, {"height_ang": 14.16, "r2SCAN": {"without_the_guest": {"stacking": "hexagonal", "neighbours_ang": "3 C at 1.886, 1 C at 1.894", "bader_charge_e": 2.88}, "neighbours_ang": "1 C at 1.789, 2 C at 1.803", "move_off_the_site_ang": 0.6, "bader_charge_e": 0.12, "gap_on_a_mesh_that_misses_the_band_edges_eV": 1.21}}], "relaxation_volume_at_the_reference_from_the_cell's_pressure_r2SCAN_ang3": 3.9, "clean_fault_r2SCAN": {"energy_mJ_per_m2": 2.3, "expansion_along_the_normal_ang": 0.0, "volume_for_each_site_ang3": 10.33}, "perfect_crystal_r2SCAN": {"space_group": "P6_3mc (186)", "unstrained_cell_to_which_the_indices_refer": {"a_ang": 3.079, "b_ang": 3.079, "c_ang": 15.107, "alpha": 90.0, "beta": 90.0, "gamma": 120.0}, "bulk_modulus_at_fixed_shape_and_sites_GPa": 227, "unstrained_gap_eV": 2.4}, "structures_r2SCAN": {"about": "The atoms are those nearest the guest, in Å from it, with z along the fault's normal.", "cell_ang": [[9.236, -5.332, 0.0], [0.0, 10.664, 0.0], [-1.539, -0.889, 30.214]], "at_a_height_of_-0.95_ang": ["S 0.000 0.000 0.000", "C -1.559 -0.900 -0.126", "C 1.559 -0.900 -0.126", "C 0.000 1.800 -0.126", "C 0.000 0.000 2.562", "Si -1.536 -0.887 -2.026", "Si 1.536 -0.887 -2.026", "Si 0.000 1.774 -2.026", "Si 1.558 2.663 0.580", "Si 3.085 0.017 0.580", "Si -1.527 -2.681 0.580", "Si 1.527 -2.681 0.580", "Si -3.085 0.018 0.580", "Si -1.558 2.663 0.580", "C 1.551 0.896 -2.621", "C 0.000 -1.791 -2.621", "C -1.551 0.896 -2.621"], "at_the_reference": ["S 0.000 0.000 0.000", "C -0.140 -1.668 -0.679", "C 1.374 0.956 -0.679", "C -0.120 0.069 1.802", "C -2.071 1.196 -0.866", "Si 2.931 0.093 -0.076", "Si 1.385 -2.584 -0.076", "Si 1.406 -0.811 2.447", "Si -1.752 -0.781 2.399", "Si -0.200 1.908 2.399", "Si -1.767 -2.524 -0.090", "Si 1.303 2.792 -0.090", "Si -0.211 -1.631 -2.625", "Si 1.307 0.998 -2.625", "C -0.238 0.137 -3.226", "Si -3.323 0.159 -0.135", "Si -1.799 2.798 -0.135", "Si -1.826 1.054 -2.616", "C 2.884 -1.665 -0.717", "C 2.907 0.107 1.804", "C 1.361 -2.571 1.804"]}, "notes_on_the_results": {"doubts": ["The lowest form found isn't the same at every site, so a lower one may have been missed at some.", "The guest or a neighbour lies off its site at the reference, and some sites have another form or direction, which feels its images differently. In five such cases, the DFT code's r²SCAN energies in a cell with twice the sites differed by 0.01 to 0.04 eV (2 to 28%) at the main site, and by up to 0.09 eV at others."]}, "run_times": ["r²SCAN relaxation of the perfect crystal, in the DFT code (12 atoms): 18 s on 8 vCPUs (AMD EPYC).", "r²SCAN relaxation of a fault, with single points of it and of the perfect crystal, in the DFT code (24 atoms): 81 s on 16 vCPUs (Intel Xeon 6975P-C).", "a search of a guest's sites and forms on the learned potential PET-MAD (288 atoms): 190 s on 16 vCPUs (AMD EPYC).", "r²SCAN runs of the wide cell without a guest, in the DFT code, 2 runs (288 atoms): 13 to 174 s each on 16 vCPUs (AMD EPYC, AMD EPYC 9755).", "r²SCAN relaxation and single point of a guest at one site, in the DFT code, 42 runs (288 atoms): 190 to 981 s each on 16 vCPUs (AMD EPYC, Intel Xeon, Intel Xeon 6975P-C).", "HSE06 single points on r²SCAN's structures, in the DFT code (288 atoms): 42 s on one H100.", "PBEsol search for the perfect crystal's volume, in the DFT code (12 atoms): 4 s on 8 vCPUs (AMD EPYC).", "PBEsol single points on r²SCAN's structures, in the DFT code, 3 runs (288 atoms): 92 to 215 s each on 16 vCPUs (AMD EPYC, Intel Xeon, Intel Xeon 6975P-C)."]}